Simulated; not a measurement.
{"series": "Wet etching by HF₂⁻ with NH₄⁺, with 3 further water molecules: M(OH)₂ with two M′H₃ groups, one of which leaves", "what_changes": "the elements M and M′", "about": "These values are gathered from the members' own records, and the series may have further members that aren't given here. A pair of members is compared in the methods that have both. The methods disagree on it if two put it in opposite orders, each by more than any stated margin, and it's otherwise too close to tell if one is within that margin. Signs are counted likewise. A percentage is null where the mean size is within the margin. Agreement between methods doesn't show that they're right.", "quantities": [{"quantity": "the free-energy barrier at 25 °C, in kJ/mol, as the largest rise from the separate reactants, their complex or an intermediate", "methods_and_checks": ["Each cluster is a free molecule, whose name gives the bond that breaks after a dash, or as atoms 1 and 2 of its SMILES, and one step's rate isn't a film's etch rate. The functionals' values are def2-TZVPD single points by PySCF 2.15.1, in SMD water unless another continuum is named, on B3LYP-D4's structures, which a learned potential proposed, and with B3LYP-D4's vibrations. Any CCSD(T) is Psi4 1.11's DLPNO, with MP2's correction to the basis limit and ωB97M-V's solvation. The separate reactants are the cluster alone, and the etchant with its waters, each at 1 mol/L but for water, which is pure. Every method's barrier is along the path whose top is the lowest found by ωB97M-V, though it may start from a minimum beside that path, and every method's highest free energy is on that same path, which needn't be the lowest by the other methods. These calculations missed their check against measurements. ωB97M-V's barriers are 13 kJ/mol (17%) off on average for molecules in water, and order 49 of 53 clearly different pairs rightly, but its differences are about as far off as the measured ones are large. Against films' etch rates it's 27 kJ/mol (30%) off for Si, Ge and their compounds, and 44 (54%) too low for metals' oxides. It orders only 24 of 35 clear pairs of films rightly, and wrongly makes nitride faster than silica in dilute HF, and Ge slower than Si in H₂O₂.", "The etchant's parts start together, and the cost of bringing them together from a dilute bath is left out."], "members": [{"member": "Si(SiH₃)(OH)₂–SiH₃", "note": "Associative. Its zero leaves out the coming together of HF₂⁻ and NH₄⁺ from a dilute bath, whose free energy is +11 kJ/mol by ωB97M-V at 1 mol/L, from three waters round each.", "ωB97M-V": 53.9, "PBE0-D3(BJ)": 59.2, "r²SCAN-D4": 53.0, "LC-ωPBE-D3(BJ)": 74.6, "ωB97M-V in C-PCM": 53.1}, {"member": "Si(GeH₃)(OH)₂–GeH₃", "note": "Associative. Its zero leaves out the coming together of HF₂⁻ and NH₄⁺ from a dilute bath, whose free energy is +11 kJ/mol by ωB97M-V at 1 mol/L, from three waters round each.", "ωB97M-V": 42.3, "PBE0-D3(BJ)": 45.5, "r²SCAN-D4": 40.1, "LC-ωPBE-D3(BJ)": 60.9, "ωB97M-V in C-PCM": 48.7}, {"member": "Ge(SiH₃)(OH)₂–SiH₃", "note": "Associative. Its zero leaves out the coming together of HF₂⁻ and NH₄⁺ from a dilute bath, whose free energy is +11 kJ/mol by ωB97M-V at 1 mol/L, from three waters round each.", "ωB97M-V": 135.1, "PBE0-D3(BJ)": 130.0, "r²SCAN-D4": 127.8, "LC-ωPBE-D3(BJ)": 148.1, "ωB97M-V in C-PCM": 133.1}, {"member": "Ge(GeH₃)(OH)₂–GeH₃", "note": "Direct. Its zero leaves out the coming together of HF₂⁻ and NH₄⁺ from a dilute bath, whose free energy is +11 kJ/mol by ωB97M-V at 1 mol/L, from three waters round each.", "ωB97M-V": 125.0, "PBE0-D3(BJ)": 124.8, "r²SCAN-D4": 115.5, "LC-ωPBE-D3(BJ)": 144.9, "ωB97M-V in C-PCM": 127.8}], "agreement": {"margin": 4.0, "all methods": {"on_each_member's_sign": {"agree": 4, "disagree": 0}, "on_each_pair's_order": {"agree": 5, "disagree": 0, "too_close_to_tell": 1}}, "PBE0-D3(BJ) against ωB97M-V": {"on_each_member's_sign": {"agree": 4, "disagree": 0}, "on_each_pair's_order": {"agree": 6, "disagree": 0}, "mean_difference": 0.8, "mean_absolute_difference_as_percent_of_the_mean_size": 3.9, "mean_absolute_difference_in_changes_between_members_as_percent_of_their_mean_size": 9.9}, "r²SCAN-D4 against ωB97M-V": {"on_each_member's_sign": {"agree": 4, "disagree": 0}, "on_each_pair's_order": {"agree": 6, "disagree": 0}, "mean_difference": -4.97, "mean_absolute_difference_as_percent_of_the_mean_size": 5.6, "mean_absolute_difference_in_changes_between_members_as_percent_of_their_mean_size": 8.8}, "LC-ωPBE-D3(BJ) against ωB97M-V": {"on_each_member's_sign": {"agree": 4, "disagree": 0}, "on_each_pair's_order": {"agree": 5, "disagree": 0, "too_close_to_tell": 1}, "mean_difference": 18.1, "mean_absolute_difference_as_percent_of_the_mean_size": 20.3, "mean_absolute_difference_in_changes_between_members_as_percent_of_their_mean_size": 7.0}, "ωB97M-V in C-PCM against ωB97M-V": {"on_each_member's_sign": {"agree": 4, "disagree": 0}, "on_each_pair's_order": {"agree": 6, "disagree": 0}, "mean_difference": 1.6, "mean_absolute_difference_as_percent_of_the_mean_size": 3.4, "mean_absolute_difference_in_changes_between_members_as_percent_of_their_mean_size": 8.2}}}, {"quantity": "the path's highest free energy above the separate reactants at 25 °C, in kJ/mol", "methods_and_checks": ["Each cluster is a free molecule, whose name gives the bond that breaks after a dash, or as atoms 1 and 2 of its SMILES, and one step's rate isn't a film's etch rate. The functionals' values are def2-TZVPD single points by PySCF 2.15.1, in SMD water unless another continuum is named, on B3LYP-D4's structures, which a learned potential proposed, and with B3LYP-D4's vibrations. Any CCSD(T) is Psi4 1.11's DLPNO, with MP2's correction to the basis limit and ωB97M-V's solvation. The separate reactants are the cluster alone, and the etchant with its waters, each at 1 mol/L but for water, which is pure. Every method's barrier is along the path whose top is the lowest found by ωB97M-V, though it may start from a minimum beside that path, and every method's highest free energy is on that same path, which needn't be the lowest by the other methods. These calculations missed their check against measurements. ωB97M-V's barriers are 13 kJ/mol (17%) off on average for molecules in water, and order 49 of 53 clearly different pairs rightly, but its differences are about as far off as the measured ones are large. Against films' etch rates it's 27 kJ/mol (30%) off for Si, Ge and their compounds, and 44 (54%) too low for metals' oxides. It orders only 24 of 35 clear pairs of films rightly, and wrongly makes nitride faster than silica in dilute HF, and Ge slower than Si in H₂O₂.", "The etchant's parts start together, and the cost of bringing them together from a dilute bath is left out."], "members": [{"member": "Si(SiH₃)(OH)₂–SiH₃", "ωB97M-V": 53.9, "PBE0-D3(BJ)": 59.2, "r²SCAN-D4": 53.0, "LC-ωPBE-D3(BJ)": 74.6, "ωB97M-V in C-PCM": 53.1}, {"member": "Si(GeH₃)(OH)₂–GeH₃", "ωB97M-V": 42.3, "PBE0-D3(BJ)": 45.5, "r²SCAN-D4": 40.1, "LC-ωPBE-D3(BJ)": 60.9, "ωB97M-V in C-PCM": 48.7}, {"member": "Ge(SiH₃)(OH)₂–SiH₃", "ωB97M-V": 135.1, "PBE0-D3(BJ)": 130.0, "r²SCAN-D4": 127.8, "LC-ωPBE-D3(BJ)": 148.1, "ωB97M-V in C-PCM": 133.1}, {"member": "Ge(GeH₃)(OH)₂–GeH₃", "ωB97M-V": 125.0, "PBE0-D3(BJ)": 124.8, "r²SCAN-D4": 115.5, "LC-ωPBE-D3(BJ)": 144.9, "ωB97M-V in C-PCM": 127.8}], "agreement": {"margin": 4.0, "all methods": {"on_each_member's_sign": {"agree": 4, "disagree": 0}, "on_each_pair's_order": {"agree": 5, "disagree": 0, "too_close_to_tell": 1}}, "PBE0-D3(BJ) against ωB97M-V": {"on_each_member's_sign": {"agree": 4, "disagree": 0}, "on_each_pair's_order": {"agree": 6, "disagree": 0}, "mean_difference": 0.8, "mean_absolute_difference_as_percent_of_the_mean_size": 3.9, "mean_absolute_difference_in_changes_between_members_as_percent_of_their_mean_size": 9.9}, "r²SCAN-D4 against ωB97M-V": {"on_each_member's_sign": {"agree": 4, "disagree": 0}, "on_each_pair's_order": {"agree": 6, "disagree": 0}, "mean_difference": -4.97, "mean_absolute_difference_as_percent_of_the_mean_size": 5.6, "mean_absolute_difference_in_changes_between_members_as_percent_of_their_mean_size": 8.8}, "LC-ωPBE-D3(BJ) against ωB97M-V": {"on_each_member's_sign": {"agree": 4, "disagree": 0}, "on_each_pair's_order": {"agree": 5, "disagree": 0, "too_close_to_tell": 1}, "mean_difference": 18.1, "mean_absolute_difference_as_percent_of_the_mean_size": 20.3, "mean_absolute_difference_in_changes_between_members_as_percent_of_their_mean_size": 7.0}, "ωB97M-V in C-PCM against ωB97M-V": {"on_each_member's_sign": {"agree": 4, "disagree": 0}, "on_each_pair's_order": {"agree": 6, "disagree": 0}, "mean_difference": 1.6, "mean_absolute_difference_as_percent_of_the_mean_size": 3.4, "mean_absolute_difference_in_changes_between_members_as_percent_of_their_mean_size": 8.2}}}]}